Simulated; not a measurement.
{"material": "R-3c NdAlO₃(11-20) on F-43m TiNiSn(110)", "family": "junctions of semiconductors and insulators", "design": {"substrate": "TiNiSn", "film": "NdAlO3", "fit": 1}, "method": "One abrupt interface between two stoichiometric slabs in vacuum, at 0 K, with the film strained to the substrate. Indices are on the axes of each space group's standard setting. Each crystal was relaxed beforehand in r²SCAN+rVV10 in VASP. The learned potential PET-MAD ranked its faces and endings, and with D3 chose the arrangement, and but for magnetic metals and some other magnets set the film's thinning and inner displacements and each slab's far face, which DFT holds as they are. r²SCAN+rVV10 in our DFT code (PAW, 480 eV, dipole correction) relaxed up to 6 Å on each side of the interface, and the same atoms of each slab alone, for up to three pairs of endings. The values are those of the pair with the highest work of separation less the cost of its two cuts, which is the potential's less what the bare slabs gain in DFT. Band edges are those of the unstrained bulk crystals in HSE06, plus any spin–orbit shift from r²SCAN in VASP, lined up by the atoms' potentials in each slab's middle, and followed to the interface along any field there.", "check_against_measurements": {"summary": "The valence offsets were compared with published measurements on 103 pairs, whatever face was measured, and the conduction offsets on 40, many of them derived from measured gaps. They were 0.91 and 0.93 eV off (root mean square). Half of the valence offsets were within 0.38 eV, but 19 missed by over 1 eV, and the worst by 3.9 eV. Sorted afterwards, those with a face that is said to be made neutral by a partly filled plane, or with a warning of a field, did no better than predicting no change, and those with a gap of over 6 eV were about 1.2 eV off. The work and the dipole are unchecked. About a fifth of the library was added after this comparison: most of its magnets, ordered alloys and semimetals, every crystal of over 24 atoms, and those with Pr, Nd or a noble gas.", "properties": {"valence offset": {"bar": "missed, with a mean error in a change of 0.92 eV, against a bar of 0.35 and 1.76 for predicting no change", "least_change_taken_as_resolved": "0.95 eV"}, "conduction offset": {"bar": "missed, with a mean error in a change of 0.70 eV, against a bar of 0.35 and 1.42 for predicting no change", "least_change_taken_as_resolved": "0.95 eV"}}}, "known_limit": "Our DFT code often warns that a k-mesh, which is shifted off Γ, lacks the crystal's symmetry. For 107 bulk crystals with that warning, the HSE06 gaps were within 0.1 eV of VASP's. Its effect on the slabs is untested.", "warnings": ["The 4f electrons of Nd are held in the core, as for a trivalent atom, by pslibrary's PAW files with an added f projector that was set by agreement with VASP.", "In real NdAlO₃, 4f levels can lie inside this gap, which may then be narrower by half an eV or more, and neither code has them.", "Nothing tests how far the two crystals would react in time, or whether this interface could be grown. Other faces, endings or oxygen contents can give very different values."], "caution": "Some of these results are doubtful; see the notes after them.", "substrate": {"formula": "TiNiSn", "space_group": "F-43m", "lattice_lengths_A": [5.893, 5.893, 5.893], "face": "(110)", "cells_in_the_ending": 1, "outer_planes_before_relaxing": "TiNiSn, TiNiSn at 2.1 Å", "on_the_relaxed_bare_face": "each element's outermost atom lies at a depth of 0.0 Å for Sn, 0.3 Å for Ti and 0.3 Å for Ni", "hse06_gap_eV": 0.6, "r2scan_rvv10_gap_without_spin_orbit_coupling_eV": 0.54, "spin_orbit_coupling_included": true, "bare_ionisation_energy_eV": 4.87, "bare_electron_affinity_eV": 4.27}, "film": {"formula": "NdAlO3", "space_group": "R-3c", "lattice_lengths_A": [5.316, 5.316, 12.875], "face": "(11-20)", "cells_in_the_ending": 1, "outer_planes_before_relaxing": "O₂, Nd₂Al₂O at 1.2 Å, O at 1.5 Å, O₄ at 2.5 Å (the cut goes through a plane of O₄, and leaves it partly filled, with O₂)", "on_the_relaxed_bare_face": "each element's outermost atom lies at a depth of 0.0 Å for O, 0.9 Å for Nd and 1.1 Å for Al", "note": "The lattice lengths are the unstrained crystal's, and the bare levels the strained film's.", "hse06_gap_eV": 5.68, "r2scan_rvv10_gap_without_spin_orbit_coupling_eV": 4.71, "spin_orbit_coupling_included": true, "bare_ionisation_energy_eV": 8.18, "bare_electron_affinity_eV": 2.51}, "fit": "2 cells of NdAlO₃(11-20) on 3 of TiNiSn(110), with [2-201] along [1-1-2], in 73.7 Å² and 239 atoms; the film is strained by −2.9% and −4.0% in the plane and +2.1% along its normal", "values": {"valence_offset_eV": -3.75, "conduction_offset_eV": 1.33, "work_of_separation_J_per_m2": 1.65, "shortest_distance_across_A": 1.9, "interface_dipole_eV": -0.43, "alignment": "straddling (type I), with the lower conduction edge in TiNiSn and the higher valence edge in TiNiSn"}, "standard_errors": {}, "definitions": {"valence_offset_eV": "The film's valence edge less the substrate's.", "conduction_offset_eV": "The film's conduction edge less the substrate's.", "work_of_separation_J_per_m2": "The energy to part the interface into two relaxed slabs, with the film still strained.", "shortest_distance_across_A": "The shortest distance between an atom of the substrate and one of the film.", "interface_dipole_eV": "How far joining raises the film's levels against the substrate's, from where a common vacuum level puts them."}, "search": ["the learned potential PET-MAD, with D3's dispersion, relaxed 32 placings, and has a work of separation of 1.77 J/m² for this one", "TiNiSn ends, before relaxing and in one cell of its face, in TiNiSn, TiNiSn at 2.1 Å", "NdAlO₃ ends, before relaxing and in one cell of its face, in O₂, Nd₂Al₂O at 1.2 Å, O at 1.5 Å, O₄ at 2.5 Å (the cut goes through a plane of O₄, and leaves it partly filled, with O₂)", "the potential has no spin, and was given La in place of Nd"], "other_endings": [], "bonding": "shortest distance across 1.90 Å (O–Ti, the film's atom first); contacts within 1.17 times their covalent radii and 0.7 Å of both atoms' shortest: O–Ti 4.1 per nm² at 1.90–1.96 Å, O–Ni 1.4 per nm² at 2.07 Å, O–Sn 1.4 per nm² at 2.14 Å, Nd–Ni 1.4 per nm² at 3.03 Å, Nd–Sn 1.4 per nm² at 3.20 Å", "structure": {"cell_A": [[4.167, 5.893, 0.0], [-8.334, 5.893, 0.0], [0.0, 0.0, 56.0]], "symbols": "Ti Ni Sn Ti Ni Sn Ti Ni Sn Ti Ni Sn Ti Ni Sn Ti Ni Sn Ti Ni Sn Ti Ni Sn Ti Ni Sn Ti Ni Sn Ti Ni Sn Ti Ni Sn Ti Ni Sn Ti Ni Sn Ti Ni Sn Ti Ni Sn Ti Ni Sn Ti Ni Sn Ti Ni Sn Ti Ni Sn Ti Ni Sn Ti Ni Sn Ti Ni Sn Ti Ni Sn Ti Ni Sn Ti Ni Sn Ti Ni Sn Ti Ni Sn Ti Ni Sn Ti Ni Sn Ti Ni Sn Ti Ni Sn Ti Ni Sn O O O Nd Nd Al Al O O O O O O Nd Nd Al Al O O O O O O Nd Nd Al Al O O O O O O Nd Nd Al Al O O O O O O Nd Nd Al Al O O O O O O Nd Nd Al Al O O O O O O Nd Nd Al Al O O O O O O Nd Nd Al Al O O O O O O Nd Nd Al Al O O O O O O Nd Nd Al Al O O O O O O Nd Nd Al Al O O O O O O Nd Nd Al Al O O O O O O Nd Nd Al Al O O O O O O Nd Nd Al Al O O O", "substrate_atoms": 99, "positions_from_the_learned_potential_A": [[-4.17, 5.79, 7.59], [-2.08, 10.25, 7.58], [-4.17, 8.76, 7.3], [-2.08, 8.84, 9.49], [-4.17, 7.36, 9.53], [-2.08, 5.9, 9.57], [-4.17, 5.9, 11.62], [-2.08, 10.31, 11.62], [-4.17, 8.84, 11.6], [-2.08, 8.84, 13.69], [-4.17, 7.37, 13.69], [-2.08, 5.89, 13.69], [-4.17, 5.89, 15.77], [-2.08, 10.31, 15.77], [-4.17, 8.84, 15.77], [-2.08, 8.84, 17.85], [-4.17, 7.37, 17.85], [-2.08, 5.89, 17.85], [-4.17, 5.89, 19.94], [-2.08, 10.31, 19.94], [-4.17, 8.84, 19.94], [-2.08, 8.84, 22.02], [-4.17, 7.37, 22.02], [-2.08, 5.89, 22.02], [-4.18, 5.89, 24.09], [-2.09, 10.3, 24.1], [-4.18, 8.85, 24.09], [-2.1, 8.82, 26.16], [-4.19, 7.34, 26.15], [-2.06, 5.91, 26.14], [-4.22, 5.91, 28.17], [-2.04, 10.26, 28.34], [-4.23, 8.97, 28.05], [-4.17, 11.68, 7.59], [2.08, 4.35, 7.58], [0.0, 2.87, 7.3], [-6.25, 8.84, 9.49], [0.0, 1.46, 9.53], [-6.25, 5.9, 9.57], [0.0, 0.0, 11.62], [2.08, 4.42, 11.62], [-0.0, 2.95, 11.6], [2.08, 2.95, 13.69], [0.0, 1.47, 13.69], [-6.25, 5.89, 13.69], [0.0, 0.0, 15.77], [2.08, 4.42, 15.77], [0.0, 2.95, 15.77], [2.08, 2.95, 17.85], [0.0, 1.47, 17.85], [-6.25, 5.89, 17.85], [0.0, 0.0, 19.94], [2.08, 4.42, 19.94], [0.0, 2.95, 19.94], [2.08, 2.95, 22.02], [0.0, 1.47, 22.02], [-6.25, 5.89, 22.02], [-0.0, 0.01, 24.11], [2.08, 4.43, 24.1], [-0.0, 2.96, 24.07], [2.02, 2.94, 26.14], [0.01, 1.48, 26.16], [-6.28, 5.85, 26.2], [-4.18, 11.69, 28.28], [1.98, 4.47, 28.2], [0.04, 2.87, 28.34], [0.0, 5.79, 7.59], [-2.08, 4.35, 7.58], [0.0, 8.76, 7.3], [-2.08, 2.94, 9.49], [0.0, 7.36, 9.53], [2.08, 5.9, 9.57], [0.0, 5.9, 11.62], [-2.08, 4.42, 11.62], [-4.17, 2.95, 11.6], [-2.08, 2.95, 13.69], [-0.0, 7.37, 13.69], [2.08, 5.89, 13.69], [0.0, 5.89, 15.77], [-2.08, 4.42, 15.77], [-4.17, 2.95, 15.77], [-2.08, 2.95, 17.85], [-0.0, 7.37, 17.85], [2.08, 5.89, 17.85], [0.0, 5.89, 19.94], [-2.08, 4.42, 19.94], [-4.17, 2.95, 19.94], [-2.08, 2.95, 22.02], [-0.0, 7.37, 22.02], [2.08, 5.89, 22.02], [0.01, 5.9, 24.09], [-2.08, 4.42, 24.09], [-4.15, 2.95, 24.11], [-2.0, 2.96, 26.18], [0.0, 7.36, 26.2], [2.07, 5.93, 26.18], [-0.0, 5.9, 28.42], [-2.05, 4.49, 28.17], [-4.1, 3.1, 28.06], [-2.18, 5.4, 48.7], [-1.58, 9.54, 48.7], [0.2, 6.0, 47.88], [-1.88, 7.47, 47.77], [-3.97, 4.53, 47.61], [1.38, 7.33, 47.53], [-0.98, 4.66, 47.53], [-1.88, 3.05, 47.58], [-3.86, 6.79, 46.4], [0.1, 8.16, 46.4], [-2.02, 9.64, 46.04], [-1.75, 5.3, 46.04], [-3.97, 4.53, 45.04], [-1.88, 3.05, 44.87], [0.2, 6.0, 44.79], [-2.93, 6.0, 44.84], [-0.84, 8.95, 44.84], [-1.88, 7.47, 44.63], [0.33, 8.3, 43.52], [-4.09, 6.65, 43.52], [-2.02, 5.17, 43.39], [-1.75, 9.78, 43.39], [0.2, 6.0, 42.36], [-1.89, 7.47, 42.11], [-3.97, 4.53, 42.07], [1.24, 7.47, 42.09], [-0.84, 4.53, 42.09], [-1.89, 3.05, 41.81], [-3.87, 6.88, 40.75], [0.11, 8.06, 40.75], [-1.98, 9.54, 40.71], [-1.79, 5.41, 40.71], [-3.97, 4.53, 39.65], [-1.89, 3.05, 39.4], [0.2, 6.0, 39.35], [-2.93, 6.0, 39.37], [-0.84, 8.95, 39.37], [-1.89, 7.47, 39.1], [0.29, 8.36, 38.04], [-4.06, 6.59, 38.03], [-1.98, 5.12, 38.0], [-1.79, 9.83, 37.99], [0.2, 6.0, 36.93], [-1.89, 7.47, 36.68], [-3.97, 4.53, 36.64], [1.24, 7.47, 36.66], [-0.84, 4.53, 36.66], [-1.89, 3.05, 36.38], [-3.87, 6.83, 35.3], [0.11, 8.1, 35.28], [-1.98, 9.6, 35.22], [-1.79, 5.36, 35.24], [-3.96, 4.51, 34.03], [-1.9, 3.06, 33.97], [0.2, 5.99, 33.9], [-2.91, 6.02, 33.91], [-0.85, 8.93, 33.87], [-1.9, 7.49, 33.68], [0.25, 8.23, 32.53], [-4.02, 6.66, 32.58], [-1.96, 5.23, 32.48], [-1.77, 9.73, 32.33], [0.39, 5.84, 31.37], [-1.89, 7.5, 30.99], [-3.96, 4.52, 31.12], [1.23, 7.47, 31.24], [-0.88, 4.52, 31.23], [-6.11, 6.12, 31.12], [-3.92, 6.65, 29.91], [0.24, 7.62, 29.72], [-6.35, 8.35, 48.7], [2.58, 6.59, 48.7], [-3.97, 8.95, 47.88], [2.28, 4.53, 47.77], [0.2, 1.58, 47.61], [-2.78, 10.28, 47.53], [-5.15, 7.61, 47.53], [-6.05, 6.0, 47.58], [0.31, 3.84, 46.4], [-4.07, 11.1, 46.4], [2.15, 6.69, 46.04], [-5.91, 8.25, 46.04], [0.2, 1.58, 45.04], [-6.05, 6.0, 44.87], [-3.97, 8.95, 44.79], [1.24, 3.05, 44.84], [3.33, 6.0, 44.84], [2.28, 4.53, 44.63], [-3.84, 11.24, 43.52], [0.08, 3.7, 43.52], [-6.18, 8.12, 43.39], [2.41, 6.83, 43.39], [-3.97, 8.95, 42.36], [2.28, 4.53, 42.11], [0.2, 1.58, 42.07], [-2.93, 10.42, 42.09], [-5.01, 7.47, 42.09], [-6.05, 6.0, 41.81], [0.29, 3.94, 40.75], [-4.06, 11.01, 40.75], [2.19, 6.59, 40.71], [-5.96, 8.36, 40.71], [0.2, 1.58, 39.65], [-6.05, 6.0, 39.4], [-3.97, 8.95, 39.35], [1.24, 3.05, 39.37], [3.32, 6.0, 39.37], [2.28, 4.53, 39.1], [-3.87, 11.3, 38.04], [0.11, 3.64, 38.03], [-6.14, 8.06, 38.0], [2.37, 6.88, 37.99], [-3.97, 8.95, 36.93], [2.28, 4.53, 36.68], [0.2, 1.58, 36.64], [-2.93, 10.42, 36.66], [-5.01, 7.47, 36.66], [-6.05, 6.0, 36.38], [0.27, 3.88, 35.31], [-4.07, 11.05, 35.32], [2.2, 6.66, 35.25], [-5.94, 8.31, 35.25], [0.23, 1.56, 34.05], [-6.04, 5.98, 33.93], [-3.95, 8.96, 33.86], [1.26, 3.08, 33.95], [3.33, 5.97, 33.94], [2.24, 4.55, 33.75], [-3.88, 11.13, 32.65], [0.09, 3.7, 32.59], [-6.06, 8.24, 32.47], [2.4, 6.79, 32.48], [-3.96, 8.94, 31.17], [2.31, 4.48, 31.14], [0.23, 1.6, 31.39], [-2.95, 10.52, 31.03], [-4.92, 7.41, 31.24], [-1.89, 3.02, 31.01], [-1.5, 5.41, 29.77], [-4.3, 11.5, 30.16]], "relaxed_positions_A": [[-4.17, 5.79, 7.59], [-2.08, 10.25, 7.58], [-4.17, 8.76, 7.3], [-2.08, 8.84, 9.49], [-4.17, 7.36, 9.53], [-2.08, 5.9, 9.57], [-4.17, 5.9, 11.62], [-2.08, 10.31, 11.62], [-4.17, 8.84, 11.6], [-2.08, 8.84, 13.69], [-4.17, 7.37, 13.69], [-2.08, 5.89, 13.69], [-4.17, 5.89, 15.77], [-2.08, 10.31, 15.77], [-4.17, 8.84, 15.77], [-2.08, 8.84, 17.85], [-4.17, 7.37, 17.85], [-2.08, 5.89, 17.85], [-4.17, 5.89, 19.94], [-2.08, 10.31, 19.94], [-4.17, 8.84, 19.94], [-2.08, 8.84, 22.02], [-4.17, 7.37, 22.02], [-2.08, 5.89, 22.02], [-4.19, 5.87, 24.09], [-2.09, 10.28, 24.09], [-4.18, 8.83, 24.1], [-2.11, 8.79, 26.18], [-4.21, 7.35, 26.2], [-2.1, 5.9, 26.14], [-4.24, 5.92, 28.2], [-2.07, 10.32, 28.28], [-4.21, 8.97, 28.12], [-4.17, 11.68, 7.59], [2.08, 4.35, 7.58], [0.0, 2.87, 7.3], [-6.25, 8.84, 9.49], [0.0, 1.46, 9.53], [-6.25, 5.9, 9.57], [0.0, 0.0, 11.62], [2.08, 4.42, 11.62], [-0.0, 2.95, 11.6], [2.08, 2.95, 13.69], [0.0, 1.47, 13.69], [-6.25, 5.89, 13.69], [0.0, 0.0, 15.77], [2.08, 4.42, 15.77], [0.0, 2.95, 15.77], [2.08, 2.95, 17.85], [0.0, 1.47, 17.85], [-6.25, 5.89, 17.85], [0.0, 0.0, 19.94], [2.08, 4.42, 19.94], [0.0, 2.95, 19.94], [2.08, 2.95, 22.02], [0.0, 1.47, 22.02], [-6.25, 5.89, 22.02], [-0.02, -0.02, 24.09], [2.06, 4.4, 24.1], [-0.02, 2.94, 24.07], [1.99, 2.87, 26.13], [-0.03, 1.43, 26.11], [-6.3, 5.85, 26.18], [-4.2, 11.72, 28.34], [1.97, 4.36, 28.33], [-0.06, 2.79, 28.26], [0.0, 5.79, 7.59], [-2.08, 4.35, 7.58], [0.0, 8.76, 7.3], [-2.08, 2.94, 9.49], [0.0, 7.36, 9.53], [2.08, 5.9, 9.57], [0.0, 5.9, 11.62], [-2.08, 4.42, 11.62], [-4.17, 2.95, 11.6], [-2.08, 2.95, 13.69], [0.0, 7.37, 13.69], [2.08, 5.89, 13.69], [0.0, 5.89, 15.77], [-2.08, 4.42, 15.77], [-4.17, 2.95, 15.77], [-2.08, 2.95, 17.85], [0.0, 7.37, 17.85], [2.08, 5.89, 17.85], [0.0, 5.89, 19.94], [-2.08, 4.42, 19.94], [-4.17, 2.95, 19.94], [-2.08, 2.95, 22.02], [0.0, 7.37, 22.02], [2.08, 5.89, 22.02], [0.0, 5.88, 24.11], [-2.09, 4.41, 24.09], [-4.16, 2.92, 24.13], [-2.04, 2.93, 26.19], [0.0, 7.32, 26.24], [2.07, 5.84, 26.22], [-0.04, 5.69, 28.29], [-2.11, 4.46, 28.17], [-4.16, 3.07, 28.11], [-2.04, 5.56, 48.66], [-1.44, 9.7, 48.66], [0.35, 6.16, 47.85], [-1.74, 7.63, 47.74], [-3.82, 4.69, 47.58], [1.53, 7.49, 47.49], [-0.83, 4.82, 47.49], [-1.73, 3.21, 47.55], [-3.71, 6.95, 46.37], [0.24, 8.32, 46.36], [-1.87, 9.8, 46.01], [-1.6, 5.46, 46.01], [-3.82, 4.69, 45.01], [-1.74, 3.21, 44.84], [0.35, 6.16, 44.76], [-2.78, 6.16, 44.81], [-0.69, 9.11, 44.81], [-1.74, 7.63, 44.6], [0.47, 8.45, 43.49], [-3.94, 6.81, 43.49], [-1.87, 5.33, 43.36], [-1.61, 9.93, 43.36], [0.35, 6.16, 42.33], [-1.74, 7.63, 42.08], [-3.82, 4.69, 42.03], [1.39, 7.63, 42.06], [-0.7, 4.69, 42.06], [-1.74, 3.21, 41.78], [-3.73, 7.04, 40.72], [0.25, 8.22, 40.72], [-1.83, 9.7, 40.68], [-1.65, 5.57, 40.68], [-3.82, 4.69, 39.61], [-1.74, 3.21, 39.36], [0.35, 6.16, 39.32], [-2.78, 6.16, 39.34], [-0.7, 9.11, 39.34], [-1.74, 7.63, 39.07], [0.44, 8.52, 38.0], [-3.91, 6.75, 38.0], [-1.83, 5.28, 37.96], [-1.65, 9.99, 37.96], [0.35, 6.16, 36.9], [-1.74, 7.63, 36.65], [-3.82, 4.69, 36.6], [1.39, 7.63, 36.63], [-0.7, 4.69, 36.63], [-1.74, 3.21, 36.35], [-3.66, 7.02, 35.33], [0.17, 8.24, 35.34], [-1.9, 9.74, 35.16], [-1.59, 5.54, 35.21], [-3.82, 4.68, 34.18], [-1.72, 3.23, 33.95], [0.35, 6.17, 33.92], [-2.78, 6.17, 33.91], [-0.7, 9.09, 33.89], [-1.75, 7.64, 33.58], [0.55, 8.42, 32.74], [-3.96, 6.8, 32.66], [-1.89, 5.35, 32.47], [-1.53, 9.89, 32.32], [0.49, 6.08, 31.48], [-1.81, 7.59, 31.09], [-3.79, 4.6, 31.06], [1.36, 7.69, 31.33], [-0.73, 4.7, 31.26], [-6.01, 6.28, 31.15], [-3.8, 6.76, 29.9], [0.15, 8.23, 30.12], [-6.2, 8.51, 48.66], [2.73, 6.75, 48.66], [-3.82, 9.11, 47.85], [2.43, 4.69, 47.74], [0.35, 1.74, 47.58], [-2.63, 10.44, 47.49], [-5.0, 7.77, 47.49], [-5.9, 6.16, 47.55], [0.45, 4.0, 46.37], [-3.92, 11.26, 46.36], [2.29, 6.85, 46.01], [-5.76, 8.41, 46.01], [0.35, 1.74, 45.01], [-5.9, 6.16, 44.84], [-3.82, 9.11, 44.76], [1.38, 3.21, 44.81], [3.48, 6.16, 44.81], [2.43, 4.68, 44.6], [-3.69, 11.4, 43.49], [0.22, 3.86, 43.49], [-6.04, 8.27, 43.36], [2.56, 6.99, 43.36], [-3.82, 9.11, 42.33], [2.43, 4.69, 42.08], [0.35, 1.74, 42.03], [-2.78, 10.58, 42.06], [-4.86, 7.63, 42.06], [-5.9, 6.16, 41.78], [0.44, 4.1, 40.72], [-3.91, 11.17, 40.72], [2.34, 6.75, 40.68], [-5.81, 8.51, 40.68], [0.35, 1.74, 39.61], [-5.91, 6.16, 39.36], [-3.82, 9.11, 39.32], [1.39, 3.21, 39.34], [3.47, 6.16, 39.34], [2.43, 4.69, 39.07], [-3.73, 11.46, 38.0], [0.25, 3.8, 38.0], [-6.0, 8.22, 37.96], [2.52, 7.04, 37.96], [-3.82, 9.11, 36.9], [2.43, 4.69, 36.65], [0.35, 1.74, 36.6], [-2.78, 10.58, 36.63], [-4.86, 7.63, 36.63], [-5.9, 6.16, 36.35], [0.47, 4.04, 35.32], [-3.98, 11.21, 35.36], [2.31, 6.83, 35.21], [-5.75, 8.48, 35.21], [0.4, 1.72, 34.13], [-5.9, 6.12, 33.89], [-3.82, 9.09, 33.86], [1.4, 3.23, 33.93], [3.49, 6.13, 33.94], [2.38, 4.73, 33.74], [-3.67, 11.25, 32.73], [0.21, 3.86, 32.61], [-5.96, 8.42, 32.44], [2.64, 6.96, 32.44], [-3.79, 9.07, 31.28], [2.47, 4.7, 31.3], [0.39, 1.78, 31.27], [-2.79, 10.65, 31.08], [-4.8, 7.54, 31.26], [-1.69, 3.18, 31.02], [-1.33, 5.55, 29.75], [-4.17, 11.59, 30.23]], "largest_force_eV_per_A": 0.07}, "notes_on_the_results": {"warnings": ["Alone, the slab of TiNiSn has states deep in its gap, as a face that isn't fully reconstructed does. Its bare levels, the dipole and the work may therefore be far from a real surface's, and so may the line-up where the crystals hardly bond.", "In the slab of NdAlO₃, the elements' potentials have shifted from the bulk's by amounts that differ by 0.27 eV, and their mean places its edges.", "NdAlO₃'s bare levels, and so the dipole, are those of its partly filled plane, and may be far from a real surface's. So may the line-up, where the crystals hardly bond.", "The joined cell has rearranged, moving an atom of O in NdAlO₃ by 2.3 Å, and another search could end elsewhere."]}, "run_times": ["structure search with the learned potential PET-MAD and D3 (239 atoms): 437 s on 16 vCPUs (Intel Xeon).", "r²SCAN+rVV10 potentials and edges of a bulk crystal in our DFT code, 2 runs (3 to 10 atoms): 5 to 7 s each on 16 vCPUs (AMD EPYC).", "HSE06 band edges of a bulk crystal in our DFT code (3 atoms): 9 s on 16 vCPUs (Intel Xeon).", "HSE06 band edges of a bulk crystal in our DFT code (10 atoms): 22 s on 16 vCPUs (AMD EPYC).", "r²SCAN+rVV10 relaxation of a slab in our DFT code, 4 runs (99 to 239 atoms): 112 to 4,083 s each on 16 vCPUs (Intel Xeon).", "r²SCAN+rVV10 single point of a slab in our DFT code, 3 runs (99 to 239 atoms): 59 to 522 s each on 16 vCPUs (AMD EPYC, Intel Xeon)."]}